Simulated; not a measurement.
{"series": "Adsorption of the hydrides of C, N, O and F on bare bixbyite In₂O₃(111)", "what_changes": "the element", "about": "These values are gathered from the members' own records, and the series may have further members that aren't given here. A pair of members is compared in the methods that have both. The methods disagree on it if two put it in opposite orders, each by more than any stated margin, and it's otherwise too close to tell if one is within that margin. Signs are counted likewise. A percentage is null where the mean size is within the margin. Agreement between methods doesn't show that they're right.", "quantities": [{"quantity": "adsorption energy, in eV", "methods_and_checks": ["Plane-wave PAW DFT, with one adsorbate in a periodic slab's cell. A learned potential proposed the poses, r²SCAN+rVV10 relaxed the best, and the other functionals took its lowest structure, which they relaxed again on metals and left as it was elsewhere, so another form may be lower in them. Each value is for the lowest structure found in which the adsorbate stays whole, counted from the clean slab and the free adsorbate, and is negative for binding. A member that reacted in every start, or in effect in its lowest structure, is missing. Reactions weren't searched for and no barrier was calculated, so a member with no remark on a lower product may be only metastable too. Members can also differ in their cell, as each one's coverage shows, and unlike surfaces in their slab's thickness and in how fully they're ended."], "members": [{"member": "CH4", "note": "0.6 per nm²; no bond to the surface", "r²SCAN+rVV10": -0.32, "rev-vdW-DF2": -0.22, "RPBE-D3": -0.25, "HSE06-D3": -0.31, "ωB97M-V": -0.32}, {"member": "NH3", "note": "0.6 per nm²; N bonded to the surface's In at 2.33 Å", "r²SCAN+rVV10": -1.1, "rev-vdW-DF2": -0.95, "RPBE-D3": -0.85, "HSE06-D3": -1.05, "ωB97M-V": -1.07}, {"member": "H2O", "note": "0.6 per nm²; O bonded to the surface's In at 2.35 Å, hydrogen-bonded", "r²SCAN+rVV10": -1.0, "rev-vdW-DF2": -0.83, "RPBE-D3": -0.68, "HSE06-D3": -0.92, "ωB97M-V": -0.95}, {"member": "HF", "note": "0.6 per nm²; no bond to the surface; the search also met a lower product of a reaction, at -2.17 eV in r²SCAN+rVV10; its class is unchecked against measurements", "r²SCAN+rVV10": -0.31, "rev-vdW-DF2": -0.22, "RPBE-D3": -0.18, "HSE06-D3": -0.23, "ωB97M-V": -0.28}], "agreement": {"margin": 0.05, "all methods": {"on_each_member's_sign": {"agree": 4, "disagree": 0}, "on_each_pair's_order": {"agree": 5, "disagree": 0, "too_close_to_tell": 1}}, "rev-vdW-DF2 against r²SCAN+rVV10": {"on_each_member's_sign": {"agree": 4, "disagree": 0}, "on_each_pair's_order": {"agree": 5, "disagree": 0, "too_close_to_tell": 1}, "mean_difference": 0.128, "mean_absolute_difference_as_percent_of_the_mean_size": 18.7, "mean_absolute_difference_in_changes_between_members_as_percent_of_their_mean_size": 9.5}, "RPBE-D3 against r²SCAN+rVV10": {"on_each_member's_sign": {"agree": 4, "disagree": 0}, "on_each_pair's_order": {"agree": 5, "disagree": 0, "too_close_to_tell": 1}, "mean_difference": 0.193, "mean_absolute_difference_as_percent_of_the_mean_size": 28.2, "mean_absolute_difference_in_changes_between_members_as_percent_of_their_mean_size": 28.5}, "HSE06-D3 against r²SCAN+rVV10": {"on_each_member's_sign": {"agree": 4, "disagree": 0}, "on_each_pair's_order": {"agree": 5, "disagree": 0, "too_close_to_tell": 1}, "mean_difference": 0.055, "mean_absolute_difference_as_percent_of_the_mean_size": 8.1, "mean_absolute_difference_in_changes_between_members_as_percent_of_their_mean_size": 7.9}, "ωB97M-V against r²SCAN+rVV10": {"on_each_member's_sign": {"agree": 4, "disagree": 0}, "on_each_pair's_order": {"agree": 5, "disagree": 0, "too_close_to_tell": 1}, "mean_difference": 0.0275, "mean_absolute_difference_as_percent_of_the_mean_size": 4.0, "mean_absolute_difference_in_changes_between_members_as_percent_of_their_mean_size": 4.9}}}]}